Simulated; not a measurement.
{"reaction": "MoBr4 + H2O2 → Mo(OOH)Br3 + HBr", "what": "Protolysis in the gas: the OOH of H2O2 takes the place of Br on Mo, and that leaves with its H.", "about": "One reaction of two uncharged molecules in the gas. The first is a precursor for atomic layer or chemical vapour deposition, a fragment of one or the product of its earlier exchanges, and the other a co-reactant, etchant, by-product or radical that it may meet. Such reactions run where doses overlap, and are only analogues of those on a surface. The reaction was listed by rule, so the same pair may react faster in another way, and its molecules may never have been made. Each is taken as a monomer, though some, such as BH3 and many of Al's, dimerise. Formulas show which atoms are joined, and no multiple bonds.", "method": {"program": "PySCF 2.15.1, in Gaussian basis sets with density fitting. Elements beyond Kr have scalar-relativistic core potentials, and lighter ones no relativity.", "search": "The learned potential OrbMol-v2 searched each molecule's shapes, conformers and spins. It sought the path from random guesses with the bonds half made, and by drawing the free molecules together, and followed each saddle down on both sides. Isomers of one complex are taken to interconvert freely.", "structures": "The lowest few forms of each molecule and the lowest path's saddles were relaxed in ωB97X-D3(BJ), in def2-TZVP with def2-SVP on C and H. So were that path's intermediates, and the reactants' complex and the deepest one where the potential binds them by over 34 kJ/mol, in one whole spin. That functional also gave the harmonic vibrations (by finite differences), the dipoles, the Mayer bond orders and the Hirshfeld charges, whose free atoms are spherical, spin-restricted Hartree–Fock ones.", "energies": "Single points on those structures in def2-TZVPD, with no counterpoise correction. ωB97M-V is the main method, and each molecule has the spin that is lowest in it. Open shells are unrestricted, and so is a singlet saddle, pair's complex or molecule with a partly filled d shell, where ωB97X-D3(BJ) finds that lower. Those states were tested for stability only in that functional, from which the others start. The d⁰ molecules of Cr, Ru and Os were tested too, unless a doubt says otherwise, but are taken as open shells only where all four functionals prefer that by 8 kJ/mol or more, since exact exchange favours it. Other singlet molecules are restricted and untested. r²SCAN has no exact exchange, and usually puts barriers too low. Spin–orbit coupling is left out, but for the levels of free O, OH and halogen atoms, which are from separate first-order PBE0 runs in our DFT code.", "CCSD(T)": "On restricted Hartree–Fock orbitals with a frozen core, in def2-TZVPP, plus MP2's change on going to def2-QZVPP. It isn't extrapolated to a complete basis. Transition metals' outer s and p shells, and the d shells of Ga to Br and In to I, are correlated in these valence bases with no counterpoise correction, which overbinds their saddles and complexes (by up to 26 kJ/mol, or 39%, in a few tests in MP2).", "thermal_terms": "Ideal gases at 1 bar, of rigid rotors with unscaled harmonic vibrations, each in one conformer. The entropy of modes under about 100 cm⁻¹ is damped by Grimme's formula. All the methods share these terms.", "rates": "Transition-state theory from the free reactants over each saddle, with Eckart's tunnelling. That is in series with their meeting, as hard spheres 5 Å across, and with the products' parting, by detailed balance with such a meeting (or for a single product, with its falling apart at kT/h). They're forward rates, in the limit of high pressure, with any complex in a steady state. An error of 10 kJ/mol changes one eightfold at 300 °C. The shared entropies' error can be tenfold too, and isn't in the spread."}, "known_errors": ["Against measurements on small molecules, ωB97M-V missed three of our five marks. Its reaction enthalpies are off by 7 kJ/mol on average (8%) in 27 cases with no transition metal, which passed, and by 20 (24%) in 14 with one, which missed. Its 16 rates of abstraction are off threefold on average, which passed. Its 12 other rates are off twentyfold, and their changes between like cases by 106%, which missed. The worst are its only two of transition metals: Ti(NMe2)4 with NH3 is ten million times too slow, for no known reason, and Fe(CO)4 with H2, which changes spin, 20,000 times too fast. Its 20 activation energies are off by 7 kJ/mol (42%), which missed. In that order CCSD(T), which lacks that Ti case, is off by 6%, 16%, elevenfold, eightfold and 21%. Four more cases have no calculated rate. Nearly all the rates are of silanes and germanes, and none is of Mo, W, Ru, Rh or Ir, nor of an exchange between centres, a silylation, an addition to an oxo or a transfer of O.", "In 47 random cases with a rate, most of them small, a separate search from other random starts gave one over ten times higher in 1 (2%), by 300,000 times, and over ten times lower in 2.", "DFT refines only the potential's lowest saddle for a stage, unless that fails. "], "molecules": {"MoBr4": {"spin": "triplet", "other_spins_over_it_kJ_mol": {"singlet, as one determinant that mixes spins (⟨S²⟩ is 1.00 in ωB97M-V), so the pure spin's gap can be twice this": {"ωB97M-V": 33.7, "PW6B95-D3(BJ)": 31.6, "PBE0-D3(BJ)": 34.6, "r²SCAN-D4": 41.5}}, "reacting_bonds": ["Mo–Br 2.36 Å, order 1.17"], "charges_e": ["Mo +0.49"], "dipole_D": 0.0, "symmetry_number": 12}, "H2O2": {"spin": "singlet", "reacting_bonds": ["H–O 0.97 Å, order 0.98"], "dipole_D": 1.85, "symmetry_number": 2}, "Mo(OOH)Br3": {"spin": "triplet", "other_spins_over_it_kJ_mol": {"singlet, as one determinant that mixes spins (⟨S²⟩ is 1.00 in ωB97M-V), so the pure spin's gap can be twice this": {"ωB97M-V": 33.6, "PW6B95-D3(BJ)": 30.7, "PBE0-D3(BJ)": 33.6, "r²SCAN-D4": 38.6}}, "reacting_bonds": ["Mo–O 1.88 Å, order 0.94; summed over that group's 2 donor atoms, 1.24"], "charges_e": ["Mo +0.55"], "dipole_D": 2.85, "symmetry_number": 1}, "HBr": {"spin": "singlet", "reacting_bonds": ["H–Br 1.42 Å, order 0.99"], "dipole_D": 0.95, "symmetry_number": 1}}, "reaction_enthalpy_at_298_K_kJ_mol": {"ωB97M-V": -0.7, "PW6B95-D3(BJ)": 10.9, "PBE0-D3(BJ)": 11.4, "r²SCAN-D4": -4.3, "CCSD(T)": 3.6, "range": "15.7 kJ/mol, of values near zero", "signs": "differ"}, "of_which_zero_point_kJ_mol": -9.1, "reaction_entropy_at_298_K_J_mol_K": -1.0, "ωB97M-V_reaction_free_energy_at_1_bar_kJ_mol": {"100 °C": -0.7, "200 °C": -1.3, "300 °C": -2.2, "400 °C": -3.3}, "paths": [{"whole_spin": "triplet", "tries": 240, "path": "The lowest found. A lower one may exist.", "stages": [{"saddle_between": "the reactants' complex and the products' complex, by descents in DFT", "imaginary_mode_cm-1": "693i", "enthalpy_over_the_free_reactants_at_298_K_kJ_mol": {"ωB97M-V": 8.7, "PW6B95-D3(BJ)": 16.0, "PBE0-D3(BJ)": 10.6, "r²SCAN-D4": -3.6, "range": "19.6 kJ/mol, 202% of their mean size", "signs": "differ"}, "of_which_zero_point_kJ_mol": -7.7, "entropy_at_298_K_J_mol_K": -162.6, "parting": ["Mo–Br 2.71 Å, order 0.57", "H–O 1.39 Å, order 0.26"], "forming": ["Mo–O 2.04 Å, order 0.59; summed over that group's 2 donor atoms, 0.93", "H–Br 1.58 Å, order 0.66"], "charge_on_the_first_reactants_atoms_e": -0.08, "spin_on_them": 1.96, "structure_Å": "Mo 0.00 0.00 0.00; Br -0.53 0.47 2.27; Br -2.23 0.15 -0.97; Br 2.64 0.32 0.51; Br 0.24 -2.34 -0.30; O 0.17 2.16 -0.57; H -0.67 2.34 -1.04; O 0.81 1.21 -1.43; H 2.01 1.04 -0.75"}], "lowest_complexes_found": [{"what": "the reactants' complex", "enthalpy_over_the_free_reactants_at_298_K_kJ_mol": {"ωB97M-V": -56.6, "PW6B95-D3(BJ)": -49.5, "PBE0-D3(BJ)": -51.3, "r²SCAN-D4": -53.7, "range": "7.1 kJ/mol, 13% of their mean size", "signs": "agree"}, "entropy_at_298_K_J_mol_K": -147.4, "parting": ["Mo–Br 2.40 Å, order 1.04", "H–O 0.98 Å, order 0.94"], "forming": ["Mo–O 2.31 Å, order 0.28; summed over that group's 2 donor atoms, 0.31", "H–Br 2.41 Å, order 0.07"], "charge_on_the_first_reactants_atoms_e": -0.11, "spin_on_them": 1.97}]}], "rates": {"°C": [100, 200, 300, 400], "log10_rate_constant_cm3_per_molecule_and_s": {"ωB97M-V": [-15.9, -15.5, -15.2, -14.9], "PW6B95-D3(BJ)": [-17.0, -16.3, -15.8, -15.5], "PBE0-D3(BJ)": [-16.3, -15.7, -15.4, -15.1], "r²SCAN-D4": [-14.4, -14.2, -14.1, -14.0], "range": [2.6, 2.1, 1.7, 1.5]}, "ωB97M-V_log10_chance_per_collision": [-6.5, -6.2, -5.9, -5.6], "ωB97M-V_limited_at_300_°C_by": "a saddle", "ωB97M-V_tunnelling_factor_at_the_highest_saddle": [1.4, 1.3, 1.2, 1.1]}, "run_times": ["search over shapes, conformers and spins, with the learned potential OrbMol-v2, 4 runs (2 to 7 atoms): 14 to 34 s each on 4 vCPUs (AMD EPYC).", "ωB97X-D3(BJ) relaxations and vibrations, and single points in four functionals, in PySCF, 2 runs (5 to 7 atoms): 4,131 to 6,673 s each on 16 vCPUs (Intel Xeon).", "ωB97X-D3(BJ) relaxations and vibrations, and single points in four functionals, in PySCF, 2 runs (2 to 4 atoms): 10 to 23 s each on 4 vCPUs (AMD EPYC).", "search for a reaction's path, with the learned potential OrbMol-v2, 2 runs (9 atoms): 195 to 354 s each on 16 vCPUs (AMD EPYC, Intel Xeon).", "ωB97X-D3(BJ) saddle search and vibrations, and single points in four functionals, in PySCF (9 atoms): 5,082 s on 16 vCPUs (AMD EPYC).", "ωB97X-D3(BJ) relaxation of a complex, its vibrations, and single points in four functionals, in PySCF (9 atoms): 2,802 s on 16 vCPUs (AMD EPYC).", "CCSD(T) in a triple-zeta basis, and MP2 in that and a quadruple-zeta one, in PySCF, 2 runs (5 to 7 atoms): 3,244 to 6,725 s each on 32 vCPUs (Intel Xeon).", "CCSD(T) in a triple-zeta basis, and MP2 in that and a quadruple-zeta one, in PySCF, 2 runs (2 to 4 atoms): 6 to 10 s each on 4 vCPUs (AMD EPYC)."]}